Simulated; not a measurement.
{"formula": "CaTi2O5", "space_group": "C2", "property": "Bader charges", "method": {"name": "r²SCAN, with Bader's analysis of the density", "program": "our DFT code", "known_error": "In our tests on over 100 crystals, our DFT code's and VASP's mean charges of an element differed by 0.01 e in the median, and by about 0.3 e at most, in perchlorates, where our DFT code's match a calculation with all the electrons."}, "notes": ["Sites are numbered by element in the order of the structure's list, and are given only where an element's atoms differ by 0.05 e or more.", "A Bader charge is not an oxidation state: in a salt it's usually smaller, and in an alloy it also counts how the atoms share the space.", "Our own script averages the atoms' charges, and gives any maximum of the density on a bond between two like atoms of a non-metal or metalloid to those atoms.", "The remaining notes are on the crystal's structure and ground state.", "The gap in r²SCAN is typically 20 to 30% too narrow, by our tests."], "structure": {"cell": {"a": 16.836, "b": 3.795, "c": 9.074, "beta": 100.66}, "sites": [["Ca", "2a", 0, 0, 0], ["Ca", "4c", 0.1613, 0.9964, 0.5229], ["Ti", "4c", 0.0404, 0.5142, 0.7061], ["Ti", "4c", 0.1551, 0.494, 0.1916], ["Ti", "4c", 0.2075, 0.4923, 0.8706], ["O", "2b", 0, 0.494, 0.5], ["O", "4c", 0.0448, 0.993, 0.7195], ["O", "4c", 0.0447, 0.4928, 0.1776], ["O", "4c", 0.1135, 0.4931, 0.9359], ["O", "4c", 0.1568, 0.4947, 0.6751], ["O", "4c", 0.1696, 0.9937, 0.1654], ["O", "4c", 0.1956, 0.4951, 0.3889], ["O", "4c", 0.2376, 0.993, 0.8936]], "relaxed_in": "r²SCAN", "starting_structure": "a guess, made by putting other elements into another crystal's structure, and relaxing or resizing it with learned potentials"}, "values": {"mean_charges_e": {"Ca": 1.66, "Ti": 2.31, "O": -1.26}, "charges_of_unlike_sites_e": {"O1": -1.22, "O2": -1.23, "O3": -1.27, "O4": -1.21, "O5": -1.26, "O6": -1.28, "O7": -1.28, "O8": -1.29}, "mean_basin_volumes_Å3": {"Ca": 12.7, "Ti": 6.9, "O": 13.7}}, "ground_state": {"method": "r²SCAN", "program": "our DFT code", "energy_above_hull_meV_per_atom": 44, "magnetic_order": "none"}, "notes_on_the_results": {"notes": ["The remaining notes are on the crystal's structure and ground state.", "The crystal lies 44 meV per atom above another structure of this formula, one built by analogy with a form of CaGe₂O₅, in space group Pbam."]}, "run_times": {"this_property": ["Our DFT code, r²SCAN single point with Bader charges (24 atoms, 150 k-points): 34 s on 16 vCPUs (AMD EPYC)."]}}